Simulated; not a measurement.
{"formula": "Fr2PdS2", "space_group": "Immm", "property": "Bader charges", "method": {"name": "r²SCAN+rVV10, with Bader's analysis of the density", "program": "our DFT code", "known_error": "In our tests on over 100 crystals, our DFT code's and VASP's mean charges of an element differed by 0.01 e in the median, and by about 0.3 e at most, in perchlorates, where our DFT code's match a calculation with all the electrons."}, "notes": ["A Bader charge is not an oxidation state: in a salt it's usually smaller, and in an alloy it also counts how the atoms share the space.", "Our own script averages the atoms' charges, and gives any maximum of the density on a bond between two like atoms of a non-metal or metalloid to those atoms.", "The values leave out spin–orbit coupling.", "The remaining notes are on the crystal's structure and ground state.", "Nearly all the compounds of Fr from which the hull is built are copies of like elements' compounds, so a missing competing phase is likelier than usual.", "The gap in r²SCAN+rVV10 is typically 20 to 30% too narrow, by our tests."], "values": {"mean_charges_e": {"Fr": 0.78, "Pd": 0.22, "S": -0.89}, "mean_basin_volumes_Å3": {"Fr": 37.2, "Pd": 20.9, "S": 27.1}}, "structure": {"cell": {"a": 3.743, "b": 7.519, "c": 10.61}, "sites": [["Fr", "4i", 0, 0, 0.3093], ["Pd", "2b", 0, 0.5, 0.5], ["S", "4g", 0, 0.2009, 0]], "relaxed_in": "r²SCAN+rVV10", "starting_structure": "a guess, made by putting other elements into another crystal's structure, with its cell estimated from like compounds, by learned potentials and a fit to DFT's volumes"}, "ground_state": {"method": "r²SCAN+rVV10", "program": "our DFT code", "energy_above_hull_meV_per_atom": 0, "magnetic_order": "none"}, "run_times": {"this_property": ["Our DFT code, r²SCAN+rVV10 single point with Bader charges (5 atoms, 288 k-points): 39 s on 4 vCPUs (Intel Xeon)."]}}